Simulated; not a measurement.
{"property": "binding of a point defect to a dislocation", "host": "Ag", "host_structure": "fcc", "dislocation": "1/2⟨110⟩ edge dislocation", "burgers_vector": "1/2⟨110⟩, 2.87 Å long", "line": "⟨112⟩", "glide_plane": "{111}", "defect": "Rh in place of Ag", "series": ["Substitutes for Ag, and its vacancy, at the 1/2⟨110⟩ edge dislocation in Ag, by defect", "Rh in place of Ag at the dislocations of Ag, by dislocation", "Substitutional Rh at the 1/2⟨110⟩ edge dislocation in fcc elements, by host"], "definition": "The defect's energy in the perfect crystal less that at its best place found at the core, each over the same cell without it, so that a positive value means attraction. The defect is defined by the atoms added and removed, and may take any shape.", "cell": "A periodic cell of 744 atoms, 9.9 Å long along the line, has two straight dislocations of opposite sign. Each lies 25 Å from the nearest other, and the cell was strained to cancel its mean normal stresses across the line, which leaves shear stresses of up to 0.5 GPa. Like dislocations repeat every 45 Å on a glide plane, which makes a split or spread core narrower than a lone one. One dislocation takes the defect.", "method": "Plane-wave PAW DFT in our DFT code, at 0 K, with no vibrations or spin–orbit coupling. Every run has a cutoff of 330 eV (the middle of its fade, and below the program's default for many elements), with our DFT code's larger frozen core for Ag, and Gaussian smearing of 0.25 eV. PBEsol relaxed the structures, at its own lattice. The values in r²SCAN and RPBE are single points on those, scaled to each one's own volume. Each supercell's energy follows our DFT code's search for lower electronic states, magnetic ones included. The reference is a perfect supercell of 288 atoms with the same length along the line. Forces are under 0.02 eV/Å, with the atoms over 11 Å across the line from the defect held, on a 1×1×2 k-mesh that is shifted by a quarter step. Half-shifted meshes of 2×2×6 and 3×3×6 in the two cells, run from the same moments with no new search, change PBEsol's binding by -0.07 eV, which is added to each method's value. They also decide between places within 0.08 eV.", "search": "At the core the learned potential PET-MAD made 39 relaxations, from unlike sites and from random leaps. DFT relaxed 5 structures: the lowest of those and some sites picked for their strain or bonding. The perfect crystal was searched likewise, with 1 in DFT.", "known_errors": "This kind of calculation narrowly missed its check against measurements. r²SCAN gave 9 of 13 bindings within a factor of 1.5 (median error 18%), while H in Al, N in Fe, O in Ta and Ag in Al were 36 to 70% too weak. Differences between like cases had 13 of 16 signs right, but a median error of 53%, where 50% was allowed. That covers only the hosts Al, Fe, Ni, Cu, Ag, Ta and W. In a test with embedded-atom potentials, this cell bound a vacancy 16% more strongly in Al and 26% more strongly in Cu than a cell over twice as wide. In 5 DFT repeats, a line at least half as long again changed the binding by 0.015 eV (3%) on average. In 11 random cases, a search twice as wide and from another seed changed none by over 0.03 eV (3%). On nine bindings in Al, Cu, Mo and W, eight of them in smaller cells, r²SCAN in VASP differed by 0.012 eV (2%) on average, and by at most 0.035 eV (9%). On 27 in Al, Nb and Ta it differed by 0.029 eV (4%) on average, and most for Fe, whose moments differed too: by 0.12 eV (14%) in Ta, and by 0.23 eV in Nb, where our DFT code found no binding. In 58 tests of r²SCAN, PBEsol and RPBE on small cells, these settings gave forces within 0.5% of those at 600 eV with the default cores.", "binding_energy_eV": {"PBEsol": 0.06, "r²SCAN": 0.04, "RPBE": 0.03}, "agreement": "At least one is within 0.03 eV of zero, so the sign is unsure. They span 0.03 eV, or 69% of their mean size.", "by_place": {"about": "PBEsol's binding at each unlike place that it relaxed, on the relaxations' mesh, plus the finer meshes' change of the best place's binding. So the other rows can be 0.1 eV off.", "columns": ["x from the core's middle (Å)", "y", "the clean site's volume (% over the crystal's)", "nearest atoms", "binding (eV)"], "rows": [[-5.5, -3.2, -2.1, "12 Ag at 2.76–2.86 Å", 0.06], [-2.8, -5.6, -1.3, "12 Ag at 2.77–2.88 Å", 0.03], [-5.4, -0.9, -2.0, "11 Ag at 2.70–2.87 Å", 0.0], [18.1, -0.4, 0.0, "12 Ag at 2.82–2.85 Å", 0.0, "between the dislocations"], [-6.1, 1.6, 5.7, "13 Ag at 2.75–3.41 Å", -0.16]]}, "structures_in_PBEsol": {"about": "Of the main states. Atoms are given in Å from the guest, with z along the line, and at the core y normal to {111}. The crystal's nearest neighbours are 2.87 Å apart. A Löwdin charge depends on its basis, and suits only a comparison of the two places.", "clean_core": {"atoms_unlike_the_crystal's_by_common_neighbour_analysis_in_4.96_ang_of_line": {"hcp": 12, "other": 9}}, "at_the_core": {"ang_from_the_core's_middle": 6.4, "side": "the extra half-plane's (compressed)", "clean_site's_Voronoi_volume_percent_over_the_crystal's": -2.1, "nearest_atoms": "12 Ag at 2.76–2.86 Å", "ang_off_its_site": 0.0, "host_atoms_that_moved_over_0.3_bonds": 0, "Lowdin_charge_e": -0.34, "moment_added_to_the_cell_muB": 0.0, "atoms": ["Rh 0.00 0.00 0.00", "Ag 2.76 -0.02 -0.07", "Ag -2.76 0.10 0.07", "Ag 1.38 -0.01 2.42", "Ag -1.38 0.04 -2.42", "Ag -1.43 -2.29 -0.78", "Ag 1.43 2.33 0.73", "Ag -1.27 2.37 0.88", "Ag 1.35 -2.35 -0.83", "Ag 1.38 -0.02 -2.50", "Ag -1.38 0.04 2.50", "Ag -0.04 -2.33 1.65", "Ag 0.08 2.33 -1.65", "Ag -2.65 2.48 -1.54", "Ag 2.76 -2.39 1.62", "Ag -2.83 -2.26 1.72", "Ag -0.04 -2.36 -3.30", "Ag 0.08 2.36 3.30", "Ag 2.81 2.37 -1.82"]}, "in_the_perfect_crystal": {"nearest_atoms": "12 Ag at 2.83–2.84 Å", "ang_off_its_site": 0.0, "host_atoms_that_moved_over_0.3_bonds": 0, "Lowdin_charge_e": -0.33, "moment_added_to_the_cell_muB": 0.0, "atoms": ["Rh 0.00 0.00 0.00", "Ag 0.00 2.31 -1.63", "Ag 0.00 -2.31 1.63", "Ag -2.83 0.00 0.00", "Ag 2.83 0.00 0.00", "Ag -1.42 2.31 0.82", "Ag 1.42 2.31 0.82", "Ag 1.42 -2.31 -0.83", "Ag -1.42 -2.31 -0.82", "Ag -1.42 0.00 2.46", "Ag 1.42 0.00 2.46", "Ag -1.42 0.00 -2.46", "Ag 1.42 0.00 -2.46", "Ag -2.87 2.34 -1.65", "Ag 2.87 -2.34 1.65", "Ag -2.87 -2.34 1.65", "Ag 2.87 2.34 -1.66", "Ag 0.00 2.34 3.32", "Ag 0.00 -2.34 -3.32"]}}, "run_times": ["PBEsol relaxation of the host alone in the dipole's cell, with a search for lower electronic states, in our DFT code (744 atoms): 207 s on one H200.", "a search of a defect's sites and shapes, with the learned potential PET-MAD, 2 runs (288 to 744 atoms): 72 to 186 s each on 16 vCPUs (Intel Xeon).", "PBEsol relaxation of the defect in the dipole's cell, with a search for lower electronic states, in our DFT code, 5 runs (744 atoms): 239 to 252 s each on one H100.", "PBEsol single point of the host alone in the dipole's cell, on a finer mesh, in our DFT code (744 atoms): 96 s on one H200.", "PBEsol single point of the defect in the dipole's cell, on a finer mesh, in our DFT code, 3 runs (744 atoms): 155 to 158 s each on one H100.", "r²SCAN single point of the defect in the dipole's cell, with a search for lower electronic states, in our DFT code (744 atoms): 370 s on one H100.", "r²SCAN single point of the host alone in the dipole's cell, with a search for lower electronic states, in our DFT code (744 atoms): 300 s on one H100.", "RPBE single point of the defect in the dipole's cell, with a search for lower electronic states, in our DFT code (744 atoms): 226 s on one H100.", "RPBE single point of the host alone in the dipole's cell, with a search for lower electronic states, in our DFT code (744 atoms): 197 s on one H200.", "PBEsol relaxation of the host alone in the perfect supercell, with a search for lower electronic states, in our DFT code (288 atoms): 394 s on 32 vCPUs (AMD EPYC).", "PBEsol relaxation of the defect in the perfect supercell, with a search for lower electronic states, in our DFT code (288 atoms): 35 s on one H100.", "PBEsol single point of the host alone in the perfect supercell, on a finer mesh, in our DFT code (288 atoms): 27 s on one H200.", "PBEsol single point of the defect in the perfect supercell, on a finer mesh, in our DFT code (288 atoms): 36 s on one H100.", "r²SCAN single point of the defect in the perfect supercell, with a search for lower electronic states, in our DFT code (288 atoms): 51 s on one H100.", "r²SCAN single point of the host alone in the perfect supercell, with a search for lower electronic states, in our DFT code (288 atoms): 821 s on 32 vCPUs (AMD EPYC).", "RPBE single point of the defect in the perfect supercell, with a search for lower electronic states, in our DFT code (288 atoms): 32 s on one H100.", "RPBE single point of the host alone in the perfect supercell, with a search for lower electronic states, in our DFT code (288 atoms): 510 s on 32 vCPUs (AMD EPYC)."]}